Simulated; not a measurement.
{"reaction": "RhCl(CO) + HBr → RhHBrCl(CO)", "what": "Oxidative addition in the gas: the metal inserts into the Br–H bond of HBr.", "about": "One reaction of two uncharged molecules in the gas. The first is a precursor for atomic layer or chemical vapour deposition, a fragment of one or the product of its earlier exchanges, and the other a co-reactant, etchant, by-product or radical that it may meet. Such reactions run where doses overlap, and are only analogues of those on a surface. The reaction was listed by rule, so the same pair may react faster in another way, and its molecules may never have been made. Each is taken as a monomer, though some, such as BH3 and many of Al's, dimerise. Formulas show which atoms are joined, and no multiple bonds.", "method": {"program": "PySCF 2.15.1, in Gaussian basis sets with density fitting. Elements beyond Kr have scalar-relativistic core potentials, and lighter ones no relativity.", "search": "The learned potential OrbMol-v2 searched each molecule's shapes, conformers and spins. It sought the path from random guesses with the bonds half made, and by drawing the free molecules together, and followed each saddle down on both sides. Isomers of one complex are taken to interconvert freely.", "structures": "The lowest few forms of each molecule and the lowest path's saddles were relaxed in ωB97X-D3(BJ), in def2-TZVP with def2-SVP on C and H. So were that path's intermediates, and the reactants' complex and the deepest one where the potential binds them by over 34 kJ/mol, in one whole spin. That functional also gave the harmonic vibrations (by finite differences), the dipoles, the Mayer bond orders and the Hirshfeld charges, whose free atoms are spherical, spin-restricted Hartree–Fock ones.", "energies": "Single points on those structures in def2-TZVPD, with no counterpoise correction. ωB97M-V is the main method, and each molecule has the spin that is lowest in it. Open shells are unrestricted, and so is a singlet saddle, pair's complex or molecule with a partly filled d shell, where ωB97X-D3(BJ) finds that lower. Those states were tested for stability only in that functional, from which the others start. The d⁰ molecules of Cr, Ru and Os were tested too, unless a doubt says otherwise, but are taken as open shells only where all four functionals prefer that by 8 kJ/mol or more, since exact exchange favours it. Other singlet molecules are restricted and untested. r²SCAN has no exact exchange, and usually puts barriers too low. Spin–orbit coupling is left out, but for the levels of free O, OH and halogen atoms, which are from separate first-order PBE0 runs in our DFT code.", "CCSD(T)": "On restricted Hartree–Fock orbitals with a frozen core, in def2-TZVPP, plus MP2's change on going to def2-QZVPP. It isn't extrapolated to a complete basis. Transition metals' outer s and p shells, and the d shells of Ga to Br and In to I, are correlated in these valence bases with no counterpoise correction, which overbinds their saddles and complexes (by up to 26 kJ/mol, or 39%, in a few tests in MP2).", "thermal_terms": "Ideal gases at 1 bar, of rigid rotors with unscaled harmonic vibrations, each in one conformer. The entropy of modes under about 100 cm⁻¹ is damped by Grimme's formula. All the methods share these terms.", "rates": "Transition-state theory from the free reactants over each saddle, with Eckart's tunnelling. That is in series with their meeting, as hard spheres 5 Å across, and with the products' parting, by detailed balance with such a meeting (or for a single product, with its falling apart at kT/h). They're forward rates, in the limit of high pressure, with any complex in a steady state. An error of 10 kJ/mol changes one eightfold at 300 °C. The shared entropies' error can be tenfold too, and isn't in the spread."}, "known_errors": ["Against measurements on small molecules, ωB97M-V missed three of our five marks. Its reaction enthalpies are off by 7 kJ/mol on average (8%) in 27 cases with no transition metal, which passed, and by 20 (24%) in 14 with one, which missed. Its 16 rates of abstraction are off threefold on average, which passed. Its 12 other rates are off twentyfold, and their changes between like cases by 106%, which missed. The worst are its only two of transition metals: Ti(NMe2)4 with NH3 is ten million times too slow, for no known reason, and Fe(CO)4 with H2, which changes spin, 20,000 times too fast. Its 20 activation energies are off by 7 kJ/mol (42%), which missed. In that order CCSD(T), which lacks that Ti case, is off by 6%, 16%, elevenfold, eightfold and 21%. Four more cases have no calculated rate. Nearly all the rates are of silanes and germanes, and none is of Mo, W, Ru, Rh or Ir, nor of an exchange between centres, a silylation, an addition to an oxo or a transfer of O.", "In 47 random cases with a rate, most of them small, a separate search from other random starts gave one over ten times higher in 1 (2%), by 300,000 times, and over ten times lower in 2.", "DFT refines only the potential's lowest saddle for a stage, unless that fails. "], "molecules": {"RhCl(CO)": {"spin": "triplet", "other_spins_over_it_kJ_mol": {"singlet, as one determinant that mixes spins (⟨S²⟩ is 0.80 in ωB97M-V), so the pure spin's gap can be twice this": {"ωB97M-V": 21.3, "PW6B95-D3(BJ)": 18.3, "PBE0-D3(BJ)": 21.6, "r²SCAN-D4": 25.5}}, "charges_e": ["Rh +0.40"], "dipole_D": 4.34, "symmetry_number": 1}, "HBr": {"spin": "singlet", "reacting_bonds": ["Br–H 1.42 Å, order 0.99"], "charges_e": ["Br -0.10"], "dipole_D": 0.95, "symmetry_number": 1}, "RhHBrCl(CO)": {"spin": "singlet", "reacting_bonds": ["Rh–Br 2.38 Å, order 0.95", "Rh–H 1.49 Å, order 0.90"], "charges_e": ["Rh +0.42"], "dipole_D": 1.06, "symmetry_number": 1}}, "the_parted_bond_in_the_product": "Br–H 2.83 Å, order 0.00", "reaction_enthalpy_at_298_K_kJ_mol": {"ωB97M-V": -98.0, "PW6B95-D3(BJ)": -109.5, "PBE0-D3(BJ)": -115.7, "r²SCAN-D4": -152.4, "CCSD(T)": -126.6, "range": "54.4 kJ/mol, 45% of their mean size", "signs": "agree"}, "of_which_zero_point_kJ_mol": 9.8, "reaction_entropy_at_298_K_J_mol_K": -131.5, "ωB97M-V_reaction_free_energy_at_1_bar_kJ_mol": {"100 °C": -48.9, "200 °C": -35.7, "300 °C": -22.5, "400 °C": -9.4}, "paths": [{"whole_spin": "singlet", "tries": 128, "path": "The lowest that one search found. A lower one may exist.", "another_search": "Those tries were in two searches, of which the other gave a path that DFT didn't confirm whole.", "stages": [{"saddle_between": "the reactants' complex and the product, by descents in DFT", "imaginary_mode_cm-1": "609i", "enthalpy_over_the_free_reactants_at_298_K_kJ_mol": {"ωB97M-V": -33.8, "PW6B95-D3(BJ)": -46.4, "PBE0-D3(BJ)": -46.9, "r²SCAN-D4": -66.2, "CCSD(T)": -64.5, "range": "32.4 kJ/mol, 63% of their mean size", "signs": "agree"}, "of_which_zero_point_kJ_mol": 3.3, "entropy_at_298_K_J_mol_K": -126.3, "parting": ["Br–H 1.45 Å, order 0.86"], "forming": ["Rh–Br 2.54 Å, order 0.49", "Rh–H 2.29 Å, order 0.09"], "charge_on_the_first_reactants_atoms_e": -0.17, "structure_Å": "Rh 0.00 0.00 0.00; C -1.27 -1.21 0.31; O -2.08 -2.00 0.52; Cl 1.62 -1.22 0.92; Br -1.45 1.66 -1.26; H -0.93 0.54 -2.02"}]}, {"whole_spin": "triplet", "tries": 192, "path": "The lowest found. A lower one may exist.", "stages": [{"saddle_between": "the reactants' complex and the product, by descents in DFT", "imaginary_mode_cm-1": "507i", "enthalpy_over_the_free_reactants_at_298_K_kJ_mol": {"ωB97M-V": 20.9, "PW6B95-D3(BJ)": 8.0, "PBE0-D3(BJ)": 1.9, "r²SCAN-D4": -28.1, "CCSD(T)": 1.3, "range": "49.0 kJ/mol, 407% of their mean size", "signs": "differ"}, "of_which_zero_point_kJ_mol": -0.7, "entropy_at_298_K_J_mol_K": -111.6, "parting": ["Br–H 1.87 Å, order 0.31"], "forming": ["Rh–Br 2.45 Å, order 0.80", "Rh–H 1.57 Å, order 0.64"], "charge_on_the_first_reactants_atoms_e": 0.1, "spin_on_them": 1.83, "structure_Å": "Rh 0.00 0.00 0.00; C -1.70 1.03 -0.03; O -2.59 1.71 -0.20; Cl 0.22 -1.19 -1.91; Br 1.81 1.35 0.96; H 0.72 1.27 -0.56"}], "lowest_complexes_found": [{"what": "the reactants' complex", "enthalpy_over_the_free_reactants_at_298_K_kJ_mol": {"ωB97M-V": -45.0, "PW6B95-D3(BJ)": -46.1, "PBE0-D3(BJ)": -48.8, "r²SCAN-D4": -54.6, "range": "9.6 kJ/mol, 20% of their mean size", "signs": "agree"}, "entropy_at_298_K_J_mol_K": -111.9, "parting": ["Br–H 1.46 Å, order 0.86"], "forming": ["Rh–Br 2.75 Å, order 0.36", "Rh–H 2.67 Å, order 0.00"], "charge_on_the_first_reactants_atoms_e": -0.08, "spin_on_them": 1.9}]}], "rates": {"whole_spin": "singlet", "°C": [100, 200, 300, 400], "log10_rate_constant_cm3_per_molecule_and_s": {"ωB97M-V": [-9.5, -9.6, -9.8, -10.0], "PW6B95-D3(BJ)": [-9.5, -9.5, -9.5, -9.5], "PBE0-D3(BJ)": [-9.5, -9.5, -9.5, -9.5], "r²SCAN-D4": [-9.5, -9.5, -9.4, -9.4], "CCSD(T)": [-9.5, -9.5, -9.4, -9.4], "range": [0.0, 0.1, 0.4, 0.6]}, "ωB97M-V_log10_chance_per_collision": [0.0, -0.2, -0.4, -0.7], "ωB97M-V_limited_at_300_°C_by": "a saddle", "ωB97M-V_tunnelling_factor_at_the_highest_saddle": [1.0, 1.0, 1.0, 1.0]}, "doubts": ["A single product has to lose its energy in collisions, so at a reactor's low pressure the rate can be far lower, or the product may fall apart in another way.", "Some of these results are doubtful; see the notes after them."], "notes_on_the_results": {"doubts": ["The rate is the singlet path's, which the reactants in their lowest spins can reach only by a change of spin. That crossing wasn't calculated, and can make it far slower.", "The triplet path, which the reactants enter with no crossing, gives a log10 rate constant of -13.9 at 300 °C in ωB97M-V, which is what would remain if they never crossed on the way in.", "Its highest saddle lies below the free reactants in electronic energy, where transition-state theory overstates the rate. No barrier was sought on the way into the complex before it."]}, "run_times": ["search over shapes, conformers and spins, with the learned potential OrbMol-v2, 3 runs (2 to 6 atoms): 14 to 22 s each on 4 vCPUs (AMD EPYC, Intel Xeon).", "ωB97X-D3(BJ) relaxations and vibrations, and single points in four functionals, in PySCF, 2 runs (4 to 6 atoms): 345 to 5,769 s each on 16 vCPUs (Intel Xeon).", "ωB97X-D3(BJ) relaxations and vibrations, and single points in four functionals, in PySCF (2 atoms): 10 s on 4 vCPUs (AMD EPYC).", "search for a reaction's path, with the learned potential OrbMol-v2, 4 runs (6 atoms): 91 to 155 s each on 16 vCPUs (AMD EPYC, Intel Xeon).", "ωB97X-D3(BJ) single points along a path, and a saddle search from its top, in PySCF (6 atoms): 4,114 s on 8 vCPUs (AMD EPYC).", "ωB97X-D3(BJ) saddle search and vibrations, and single points in four functionals, in PySCF, 2 runs (6 atoms): 733 to 1,543 s each on 8 vCPUs (AMD EPYC).", "CCSD(T) in a triple-zeta basis, and MP2 in that and a quadruple-zeta one, in PySCF, 3 runs (4 to 6 atoms): 470 to 641 s each on 8 vCPUs (AMD EPYC, Intel Xeon).", "ωB97X-D3(BJ) relaxation of a complex, its vibrations, and single points in four functionals, in PySCF (6 atoms): 618 s on 8 vCPUs (AMD EPYC).", "CCSD(T) in a triple-zeta basis, and MP2 in that and a quadruple-zeta one, in PySCF (6 atoms): 4,157 s on 16 vCPUs (Intel Xeon).", "CCSD(T) in a triple-zeta basis, and MP2 in that and a quadruple-zeta one, in PySCF (2 atoms): 6 s on 4 vCPUs (AMD EPYC)."]}